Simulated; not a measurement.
{"formula": "Lu2ZnSe4", "space_group": "Fd-3m", "property": "band gap", "method": {"name": "HSE06, without phonons or spin–orbit coupling, but for the values that name the coupling", "program": "dft", "known_error": "In our tests on 150 semiconductors to which it gave 1 to 4 eV, HSE06 missed the measured gap by 0.3 eV on average, and was up to about 1 eV too narrow in ionic ones."}, "notes": ["The change that spin–orbit coupling makes to the gap is from HSE06 made self-consistent with it.", "In our tests on 16 gaps under 4 eV, HSE06 with the coupling was 0.2 eV narrower than measured on average, and it can be 1 eV narrower in an ionic crystal."], "structure": {"origin_choice": 2, "cell": {"a": 11.23}, "sites": [["Zn", "8a", 0.125, 0.125, 0.125], ["Lu", "16d", 0.5, 0.5, 0.5], ["Se", "32e", 0.2522, 0.2522, 0.2522]], "relaxed_in": "r²SCAN+rVV10", "starting_structure": "a guess, made by putting other elements into a known structure and scaling its cell"}, "values": {"band_gap_eV": 1.08, "gap_type": "direct", "valence_top_at": "Γ", "conduction_bottom_at": "Γ", "least_direct_gap_eV": 1.08, "band_gap_with_spin_orbit_eV": 0.91, "least_direct_gap_with_spin_orbit_eV": 0.91}, "ground_state": {"method": "r²SCAN+rVV10", "program": "dft", "energy_above_hull_meV_per_atom": 29, "band_gap_eV": 0.61, "magnetic_order": "none"}, "run_times": {"this_property": ["HSE06 single point (14 atoms, 4×4×4 k-mesh): 39 s on 16 vCPUs (Intel Xeon).", "r²SCAN+SOC single point with band energies (14 atoms, 4×4×4 k-mesh, with a search for the band edges over many further k-points): 23 s on 16 vCPUs (Intel Xeon).", "HSE06 single point with band energies (14 atoms, 3×3×3 k-mesh, bands at 1 k-point): 38 s on 16 vCPUs (Intel Xeon).", "HSE06+SOC single point (14 atoms, 3×3×3 k-mesh): 1.8 min on 32 vCPUs (Intel Xeon).", "r²SCAN single point, 2 runs (14 atoms): 6 s (3×3×3 k-mesh) and 11 s (5×5×5 k-mesh) on 4 vCPUs (Intel Xeon).", "r²SCAN single point with band energies, 2 runs (14 atoms, 4×4×4 k-mesh): 13 s (bands at 2 k-points) and 27 s (bands at 32 k-points) on 4 vCPUs (Intel Xeon).", "Together these used 89 vCPU-minutes."]}}